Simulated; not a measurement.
{"formula": "La3Y", "space_group": "P-6m2", "property": "plasma frequency and Fermi velocity", "method": {"name": "r²SCAN", "program": "The DFT code and BoltzTraP2 26.3.1", "known_error": "In our tests on 28 metals, its plasma frequencies missed the measured ones by 13% in the median and were mostly too high, most of all in the magnets Fe and FeSn, at 1.7 and 2.6 times the measured."}, "notes": ["BoltzTraP2 interpolated the bands from 927 irreducible k-points. The sums over the Fermi surface are at 300 K, without spin–orbit coupling. The plasma frequency is Drude's, unscreened. All electrons are taken to have one mean free path λ, which isn't calculated. Correlations that make electrons heavier are left out.", "These are the figures of the magnetic order that is given, and can change much with that order.", "The remaining notes are on the crystal's structure and ground state.", "r²SCAN can give a metal moments that are too large, or that the real one lacks, and can choose the wrong order."], "values": {"plasma_frequency_eV": 2.77, "rms_fermi_velocity_1e5_m_per_s": 2.9, "resistivity_times_mean_free_path_1e-16_ohm_m2": 19.9, "lowest_plasma_frequency_eV": 2.71, "highest_plasma_frequency_eV": 2.89, "resistivity_times_mean_free_path_along_best_axis_1e-16_ohm_m2": 18.6, "resistivity_times_mean_free_path_along_worst_axis_1e-16_ohm_m2": 20.5}, "structure": {"cell": {"a": 3.756, "c": 12.031}, "sites": [["La", "1a", 0, 0, 0], ["La", "2h", "1/3", "2/3", 0.2526], ["Y", "1f", "2/3", "1/3", 0.5]], "relaxed_in": "r²SCAN", "starting_structure": "a guess, made by putting other elements into another crystal's structure, and relaxing or resizing it with learned potentials"}, "ground_state": {"method": "r²SCAN", "program": "dft", "energy_above_hull_meV_per_atom": 0, "magnetic_order": "antiferromagnetic"}, "notes_on_the_results": {"notes": ["The plasma frequency is 2.71 eV in the ab plane and 2.89 along c, with a root mean square of 2.77. On their own k-mesh, these sums have 1.29 states per eV and atom at the Fermi level.", "The resistivity times λ is 20.5 × 10⁻¹⁶ Ω m² in the ab plane and 18.6 along c, with a harmonic mean of 19.9."]}, "run_times": {"this_property": ["r²SCAN single point with band energies, 7 runs (8 atoms, 972 k-points, spin-polarised): from 1.9 min (bands at 59 k-points) to 4.4 min (bands at 927 k-points) on 16 vCPUs (AMD EPYC), summing to 21 min.", "BoltzTraP2, band interpolation and Boltzmann transport, 4 runs (8 atoms, 20 bands): from 4 s (59 irreducible k-points) to 9 s (927 irreducible k-points) on 4 vCPUs (AMD EPYC), summing to 23 s.", "Together these used 5.7 vCPU-hours."]}}